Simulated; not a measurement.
{"capacitor": "A film of tetragonal (P4mm) BaTiO₃ (001), 17 cation planes thick, ending in BaO, at the polar bulk's lattice, between Ir(001) electrodes", "model": "It's a periodic stack at 0 K, which starts as one domain with abrupt, coherent interfaces, though the search may move their outermost anions. One slab of the electrode joins the film's top to the next image's bottom, which shorts the capacitor. The cell's area is 15.7 Å², each plane has 1 of the film's cations, and the electrodes are strained onto it. All but three planes at each face of the film move sideways as one, so in its middle the octahedra can't tilt, nor the film polarise in its plane. Each electrode is centred on the fourfold axis of a simple perovskite's cell, and the stack is held to whatever symmetry it has.", "method": "Plane-wave PAW DFT in VASP 6.6.1 at 520 eV, with 6 irreducible k-points, Gaussian smearing of 0.15 eV and no spin. For each face the learned potential PET-MAD proposed structures, from the registries that keep a simple perovskite's fourfold axis, at one orientation of the electrode. Where it found several low ones, they were ranked by three DFT steps each, in a film of 9 cation planes whose middle was held as in the bulk. The whole stack's atoms and its third cell vector were then relaxed in r²SCAN+rVV10, with PET-MAD proposing the steps. Every other method is a single point on that structure. A barrier is the distance from the Fermi level to the film's band edge, extrapolated to its outermost cations along the straight line of the electrostatic potential at its middle's atoms, whose slope is the field. In a polar (001) fluorite that line is fitted with a tail from each face, which falls to 31% a plane, so its field is the one that the middle would have without the faces' distortions. r²SCAN+rVV10's edges are those of a crystal that repeats the film's middle, on a Γ-centred mesh and without spin–orbit coupling. Each other method's edges are those, moved by its difference from r²SCAN+rVV10 in the bulk. r²SCAN+rVV10, PBEsol, LDA and RPBE, whose gaps are too small, are each self-consistent in the whole stack, as is TASK, whose gap is wider. The values with HSE06's edges keep r²SCAN+rVV10's potential and Fermi level in the stack. Here HSE06 is also self-consistent in the whole stack, electrode included, on a coarser mesh of 3 irreducible k-points, of 4×4, with its exact exchange on 2×2. Its difference from r²SCAN+rVV10 on that mesh is added to r²SCAN+rVV10's values on the usual one. A hybrid isn't reliable in metals, so neither HSE06 value is a reference for the other.", "known_errors": "These ideal interfaces miss our marks against measured ones, which are rough, oxidised and full of defects. Our 52 barriers with HSE06's edges are a mean of 0.6 eV (28%) off, counting three that we couldn't calculate as wholly wrong, and their changes between electrodes 0.47 eV (94%), with 71% of signs right. In GaN the Fermi level always came out too near the valence band, by up to 1.2 eV. In our own tests, HSE06 in the whole stack differed from its edges alone by a mean of 0.15 eV, and by up to 0.7 (25%). An electrode twice as thick moved two stacks' barriers by up to 0.07 eV (3%), and Quantum ESPRESSO matched VASP's PBEsol barriers to a mean of 0.01 eV (under 1%). Faces of nearly the same energy can have very different barriers, and the search can miss a lower one. Between HfO₂, Hf₀.₅Zr₀.₅O₂ and ZrO₂ on one electrode, beyond the usual shift between those films, 30% of the barriers differed by over 0.25 eV (14% of their mean), and the worst by 2.5 eV, which can reverse the change on switching. So such a difference may come from the face that was found, and not from the film or electrode.", "numerical_checks": "The relaxation took 6 DFT points, and left a largest force of 0.032 eV/Å. A single point with spin ended with no moment over 0.05 µB. A finer k-mesh moves PBEsol's barriers by up to 0.071 eV (3.9% of its gap), and the voltage across the film from 0.897 to 0.881 V (by 2%).", "doubts": ["Some of these results are doubtful; see the notes after them."], "the_film's_bulk": {"lattice": "stress-free", "atoms_in_its_cell": 5, "that_cell's_r²SCAN+rVV10_edges_A": [3.965, 3.965, 4.061], "angles_deg": [90.0, 90.0, 90.0], "gaps_eV": {"r²SCAN+rVV10": 2.23, "PBEsol": 1.83, "LDA": 1.78, "RPBE": 1.91, "TASK": 2.62, "HSE06": 3.33}, "the_polar_phase's_r²SCAN+rVV10_polarisation_across_the_film_uC_per_cm2": 34.4, "its_PBEsol_optical_permittivity": 5.65}, "the_electrodes": {"crystal": "fcc Ir", "face": "Ir(001)", "r²SCAN+rVV10_bulk_a_b_c_A": [3.847, 3.847, 3.847], "principal_strains_to_fit_the_film_percent": [3.1, 3.1], "atomic_planes": 5, "atoms_in_its_first_plane": {"Ir": 2}}, "outcome_polarised_upwards": "It stays polar, with 123% of the bulk's polarisation across its middle.", "barriers_at_the_bottom_and_top_eV": {"HSE06's edges on r²SCAN+rVV10's line-up": {"for_electrons": [0.1, 1.19], "for_holes": [3.25, 2.16]}, "r²SCAN+rVV10": {"for_electrons": [-0.29, 0.8], "for_holes": [2.53, 1.44]}, "PBEsol": {"for_electrons": [-0.3, 0.6], "for_holes": [2.14, 1.24]}, "LDA": {"for_electrons": [-0.29, 0.5], "for_holes": [2.08, 1.3]}, "RPBE": {"for_electrons": [-0.28, 0.64], "for_holes": [2.21, 1.28]}, "TASK": {"for_electrons": [-0.28, 0.97], "for_holes": [2.92, 1.67]}, "HSE06 in the whole stack": {"for_electrons": [0.08, 1.41], "for_holes": [3.27, 1.94]}}, "upward_field_in_the_film_MV_per_cm": {"HSE06 in the whole stack": 4.0}, "barriers_on_the_coarser_mesh_eV": {"r²SCAN+rVV10": {"for_electrons": [-0.27, 0.88], "for_holes": [2.51, 1.36]}, "HSE06": {"for_electrons": [0.1, 1.49], "for_holes": [3.25, 1.86]}}, "notes_on_the_results": {"doubts": ["In this stack, in r²SCAN+rVV10 a band edge at a face is past the Fermi level, so carriers have spilled into the film. ", "The whole stack's exact exchange is on a halved mesh. "]}, "run_times": ["r²SCAN+rVV10 relaxation of the film's bulk crystal in VASP (5 atoms): 494 s on 32 vCPUs (AMD EPYC).", "r²SCAN+rVV10, PBEsol, LDA, RPBE, TASK band edges of the film's bulk crystal in VASP (5 atoms): 51 s on 32 vCPUs (AMD EPYC).", "HSE06 band edges of the film's bulk crystal in VASP (5 atoms): 881 s on 32 vCPUs (AMD EPYC).", "r²SCAN+rVV10 Berry phases and PBEsol optical permittivity of the film's bulk crystal in VASP (5 atoms): 1,003 s on 32 vCPUs (AMD EPYC).", "r²SCAN+rVV10 relaxation of an electrode's bulk crystal in VASP (4 atoms): 359 s on 16 vCPUs (AMD EPYC).", "search for an interface's structure with the learned potential PET-MAD, 2 runs (27 atoms): 24 to 25 s each on 8 vCPUs (AMD EPYC).", "first relaxation of a capacitor with the learned potential PET-MAD, 3 runs (32 to 52 atoms): 10 to 12 s each on 8 vCPUs (Intel Xeon).", "r²SCAN+rVV10 relaxation of a capacitor in VASP, with steps from PET-MAD, 3 runs (32 to 52 atoms): 389 to 940 s each on 32 vCPUs (AMD EPYC, Intel Xeon).", "r²SCAN+rVV10 single point of a capacitor in VASP, with Bader charges by critic2 (52 atoms): 486 s on 32 vCPUs (AMD EPYC).", "PBEsol, LDA, RPBE single points of a capacitor in VASP (52 atoms): 265 s on 32 vCPUs (Intel Xeon).", "PBEsol single point of a capacitor in VASP (52 atoms): 292 s on 32 vCPUs (AMD EPYC).", "r²SCAN+rVV10 single point of a capacitor with spin in VASP (52 atoms): 924 s on 32 vCPUs (AMD EPYC).", "TASK single point of a capacitor in VASP (52 atoms): 395 s on 32 vCPUs (AMD EPYC).", "r²SCAN+rVV10 band edges and Berry phase of a crystal that repeats the film's middle in VASP (5 atoms): 84 s on 32 vCPUs (AMD EPYC).", "HSE06 single point of a capacitor in VASP, with no result as it passed its time limit: 43,204 s on 32 vCPUs (AMD EPYC).", "r²SCAN+rVV10, HSE06 single points of a capacitor in VASP (52 atoms): 15,315 s on 32 vCPUs (Intel Xeon)."]}